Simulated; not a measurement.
{"series": "added HX (0.9 per nm²), on a rearranged form of amorphous InGaZnO₄ with OH", "what_changes": "the halogen X", "about": "These values are gathered from the members' own records, and the series may have further members that aren't given here. A pair of members is compared in the methods that have both. The methods disagree on it if two put it in opposite orders, each by more than any stated margin, and it's otherwise too close to tell if one is within that margin. Signs are counted likewise. A percentage is null where the mean size is within the margin. Agreement between methods doesn't show that they're right.", "quantities": [{"quantity": "the mean energy of HX(g) → HX(surface, split or whole), in eV", "methods_and_checks": ["r²SCAN+rVV10, on the lowest structures that a search on learned potentials and DFT's relaxations found. A mean or a change counts from the starting surface. RPBE, rev-vdW-DF2 and HSE06 are single points on the r²SCAN+rVV10 structures and lattice, and of those only rev-vdW-DF2 has dispersion. The cell keeps the untreated lattice, so a modified layer can be strained. Energies have no zero-point, thermal or spin–orbit terms, and none is a barrier. These values haven't been checked against measurements. The starting surface is a rearranged form, which a search with nothing added found below the surface as it was first made."], "members": [{"member": "F", "note": "The added atoms lie on the surface, and break none of its back bonds. Still whole: 0 of the 1 HF. New bonds among the surface's own atoms: 2 Ga–O.", "r²SCAN+rVV10": -1.6, "RPBE": -0.77, "rev-vdW-DF2": -1.29, "HSE06": -1.23}, {"member": "Cl", "note": "Back bonds broken in the cell: 3 (2 of them to the starting surface's bridging OH, NHₓ or F). Added atoms that lie beneath a neighbour, other than H on N, O or a halogen: 0. Still whole: 0 of the 1 HCl. New bonds among the surface's own atoms: 1 Zn–O. Formed, and still on the surface: 1 H₂O (1 bonded to an atom of the surface).", "r²SCAN+rVV10": -2.04, "RPBE": -1.35, "rev-vdW-DF2": -1.92, "HSE06": -1.75}], "agreement": {"margin": 0.03, "all methods": {"on_each_member's_sign": {"agree": 2, "disagree": 0}, "on_each_pair's_order": {"agree": 1, "disagree": 0}}, "RPBE against r²SCAN+rVV10": {"on_each_member's_sign": {"agree": 2, "disagree": 0}, "on_each_pair's_order": {"agree": 1, "disagree": 0}, "mean_difference": 0.76, "mean_absolute_difference_as_percent_of_the_mean_size": 41.8, "mean_absolute_difference_in_changes_between_members_as_percent_of_their_mean_size": 31.8}, "rev-vdW-DF2 against r²SCAN+rVV10": {"on_each_member's_sign": {"agree": 2, "disagree": 0}, "on_each_pair's_order": {"agree": 1, "disagree": 0}, "mean_difference": 0.215, "mean_absolute_difference_as_percent_of_the_mean_size": 11.8, "mean_absolute_difference_in_changes_between_members_as_percent_of_their_mean_size": 43.2}, "HSE06 against r²SCAN+rVV10": {"on_each_member's_sign": {"agree": 2, "disagree": 0}, "on_each_pair's_order": {"agree": 1, "disagree": 0}, "mean_difference": 0.33, "mean_absolute_difference_as_percent_of_the_mean_size": 18.1, "mean_absolute_difference_in_changes_between_members_as_percent_of_their_mean_size": 18.2}}}, {"quantity": "the rise of the vacuum level over the slab's inside, in eV", "methods_and_checks": [{"for": ["F"], "about": "r²SCAN+rVV10, on the lowest structures that a search on learned potentials and DFT's relaxations found. A mean or a change counts from the starting surface. RPBE, rev-vdW-DF2 and HSE06 are single points on the r²SCAN+rVV10 structures and lattice, and of those only rev-vdW-DF2 has dispersion. The cell keeps the untreated lattice, so a modified layer can be strained. Energies have no zero-point, thermal or spin–orbit terms, and none is a barrier. These values haven't been checked against measurements. The starting surface is a rearranged form, which a search with nothing added found below the surface as it was first made."}, {"for": ["Cl"], "about": "r²SCAN+rVV10, on the lowest structures that a search on learned potentials and DFT's relaxations found. A mean or a change counts from the starting surface. RPBE, rev-vdW-DF2 and HSE06 are single points on the r²SCAN+rVV10 structures and lattice, and of those only rev-vdW-DF2 has dispersion. The cell keeps the untreated lattice, so a modified layer can be strained. Energies have no zero-point, thermal or spin–orbit terms, and none is a barrier. These values haven't been checked against measurements. The starting surface is a rearranged form, which a search with nothing added found below the surface as it was first made. A rebuilt layer's shift of levels depends on the structure that its search ended in, which all the methods share. In 76 such layers a second search moved it by a mean 22% (0.24 eV) in r²SCAN+rVV10, and by up to 2 eV, with a change of sign. It moved 78 plain overlayers' shifts by a mean 4%, and seven of those by 0.05 to 0.5 eV."}], "members": [{"member": "F", "r²SCAN+rVV10": 0.11, "RPBE": 0.12, "rev-vdW-DF2": 0.11, "HSE06": 0.11}, {"member": "Cl", "r²SCAN+rVV10": 0.47, "RPBE": 0.46, "rev-vdW-DF2": 0.44, "HSE06": 0.48}], "agreement": {"margin": 0.03, "all methods": {"on_each_member's_sign": {"agree": 2, "disagree": 0}, "on_each_pair's_order": {"agree": 1, "disagree": 0}}, "RPBE against r²SCAN+rVV10": {"on_each_member's_sign": {"agree": 2, "disagree": 0}, "on_each_pair's_order": {"agree": 1, "disagree": 0}, "mean_difference": 0.0, "mean_absolute_difference_as_percent_of_the_mean_size": 3.4, "mean_absolute_difference_in_changes_between_members_as_percent_of_their_mean_size": 5.6}, "rev-vdW-DF2 against r²SCAN+rVV10": {"on_each_member's_sign": {"agree": 2, "disagree": 0}, "on_each_pair's_order": {"agree": 1, "disagree": 0}, "mean_difference": -0.015, "mean_absolute_difference_as_percent_of_the_mean_size": 5.2, "mean_absolute_difference_in_changes_between_members_as_percent_of_their_mean_size": 8.3}, "HSE06 against r²SCAN+rVV10": {"on_each_member's_sign": {"agree": 2, "disagree": 0}, "on_each_pair's_order": {"agree": 1, "disagree": 0}, "mean_difference": 0.005, "mean_absolute_difference_as_percent_of_the_mean_size": 1.7, "mean_absolute_difference_in_changes_between_members_as_percent_of_their_mean_size": 2.8}}}, {"quantity": "the energy to take off H₂O(g), in eV", "methods_and_checks": ["r²SCAN+rVV10. Each value is one local removal from the lowest structure that a search found, with ligands from within 5 Å. What stays behind was only relaxed, so a value is an upper bound, and can jump by several eV between members with the atom that was within reach and how well its hole heals. All the methods share those structures, so their agreement doesn't make such a jump a trend in etching. None has been checked against a measurement. RPBE, rev-vdW-DF2 and HSE06 are single points on the r²SCAN+rVV10 structures and lattice, and of those only rev-vdW-DF2 has dispersion. The cell keeps the untreated lattice, so a modified layer can be strained. Energies have no zero-point, thermal or spin–orbit terms, and none is a barrier."], "members": [{"member": "F", "note": "Bonds cut: 2 Ga–O and 1 O–H. It had 1 of its 2 ligands, and took 1 from other atoms. With the rest in its lowest known form it would be 1.22 eV in r²SCAN+rVV10.", "r²SCAN+rVV10": 1.88, "RPBE": 1.0, "rev-vdW-DF2": 1.55, "HSE06": 1.58}, {"member": "Cl", "note": "Bonds cut: 1 Zn–O. It had 2 of its 2 ligands already.", "r²SCAN+rVV10": 1.15, "RPBE": 0.39, "rev-vdW-DF2": 0.99, "HSE06": 0.79}], "agreement": {"margin": 0.03, "all methods": {"on_each_member's_sign": {"agree": 2, "disagree": 0}, "on_each_pair's_order": {"agree": 1, "disagree": 0}}, "RPBE against r²SCAN+rVV10": {"on_each_member's_sign": {"agree": 2, "disagree": 0}, "on_each_pair's_order": {"agree": 1, "disagree": 0}, "mean_difference": -0.82, "mean_absolute_difference_as_percent_of_the_mean_size": 54.1, "mean_absolute_difference_in_changes_between_members_as_percent_of_their_mean_size": 16.4}, "rev-vdW-DF2 against r²SCAN+rVV10": {"on_each_member's_sign": {"agree": 2, "disagree": 0}, "on_each_pair's_order": {"agree": 1, "disagree": 0}, "mean_difference": -0.245, "mean_absolute_difference_as_percent_of_the_mean_size": 16.2, "mean_absolute_difference_in_changes_between_members_as_percent_of_their_mean_size": 23.3}, "HSE06 against r²SCAN+rVV10": {"on_each_member's_sign": {"agree": 2, "disagree": 0}, "on_each_pair's_order": {"agree": 1, "disagree": 0}, "mean_difference": -0.33, "mean_absolute_difference_as_percent_of_the_mean_size": 21.8, "mean_absolute_difference_in_changes_between_members_as_percent_of_their_mean_size": 8.2}}}]}